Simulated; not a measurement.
{"subject": "Segregation of P to the Σ5 (210)[001] symmetric tilt boundary of Rh (fcc)", "series": ["Guests at the Σ5 (210)[001] symmetric tilt boundary of Rh (fcc), in which the guest changes", "P at the grain boundaries of Rh (fcc), in which the boundary changes", "P at the Σ5 (210)[001] symmetric tilt boundary of fcc metals, in which the host changes"], "method": "Plane-wave PAW r²SCAN, at a cutoff of 450 eV, with no spin–orbit coupling, zero-point energy or entropy. The periodic cell has 150 sites and one guest for every 0.81 nm² of the boundary, 8.5 Å from its images. Its size is fixed, and its second boundary, whose atoms are held, is 13.1 Å away. The learned potential PET-MAD proposed forms at the boundary from 62 starts. r²SCAN relaxed 6 of those forms, mostly the likeliest to be lowest. The perfect crystal, in a cell of 108 sites, was searched likewise. The starts had the guest both on sites and in holes, and an atom that it replaces goes to the perfect crystal. A guest beside a vacancy wasn't tried, and a large one may lie lower there. Relaxations ran to 0.015 eV/Å, looser than the program's default, on 5 k-points with a Gaussian smearing of 0.25 eV. Each energy is a single point on 25 k-points, at a smearing of 0.15 eV, with a search for lower electronic states, extrapolated to no smearing. In those the program solves a few k-points and interpolates to the rest, which isn't its default, and the search's trials take a coarser mesh. The other cells' meshes are about as dense. The other methods are such single points on r²SCAN's lowest structures, scaled to their own volume of Rh: PBEsol (360 eV, lengths × 0.9943) and RPBE (360 eV, lengths × 1.0142). Neighbours are an element's atoms up to 1.25 times as far as its nearest. A segregation energy is a form's energy less that of the guest's lowest form in the perfect crystal, so a negative one means that the boundary binds it. Whether the guest would dissolve or precipitate isn't tested.", "known_errors": "In our tests on 14 cases in metals, twice the area moved the lowest segregation energy by 0.04 eV on average (6% of the mean size, and at most 0.20 eV), and the change in the work of separation by 0.05 eV on average (5% of the mean size, and at most 0.39 eV). Harder searches on other potentials found a form over 0.05 eV lower, in the bulk or at the boundary, in none of 40 random cases, and on the faces in 1 of 40.", "lab_check": "This sort missed its lab check, of segregation energies in metals. Differences between guests' enthalpies in one metal were off by 0.43 eV, or 139% of their measured size. The median of three of our higher-energy boundaries stood for a polycrystal. Ours is the lowest site's energy at 0 K, while a measurement is made hot, and averages over many sites.", "clean_boundary": {"method": "r²SCAN", "crystal": "fcc", "sigma": 5, "disorientation_deg": 36.87, "energy_J_m2": 1.457, "excess_volume_A": 0.38, "work_of_separation_J_m2": 4.15, "roomiest_hole_radius_A": 2.2, "roomiest_hole_radius_in_the_bulk_A": 1.9, "repeat_in_coincidence_cells": 1, "found_by": "A search of 1,798 trials on interatomic potentials, ranked by the learned PET-MAD, varied the grains' slide, the boundary's number of atoms and its repeat, at the crystal's composition. r²SCAN relaxed the lowest candidates, and this is the lowest of those that ended soundly, or the simplest that ties with it."}, "in_the_perfect_crystal": [{"form": "in place of Rh", "r²SCAN": {"site_without_the_guest": {"neighbours": "12 Rh at a mean 2.69 Å", "Voronoi_volume_A3": 13.7}, "guest_to_neighbours_A": {"Rh": [2.5, 2.52, 2.52, 2.54, 2.65, 2.65, 2.69, 2.69, 2.81, 2.82, 2.83, 2.85]}, "guest_Voronoi_volume_A3": 13.4, "largest_move_of_the_host_A": 0.03, "guest_Bader_charge_e": -0.08}}, {"form": "interstitial", "r²SCAN": {"nearest_site_of_the_clean_cell_A": 1.9, "guest_to_neighbours_A": {"Rh": [2.15, 2.15, 2.15, 2.15, 2.15, 2.15]}, "guest_Voronoi_volume_A3": 9.9, "largest_move_of_the_host_A": 0.25, "guest_Bader_charge_e": 0.57, "above_the_lowest_eV": 1.03}}], "at_the_boundary": [{"form": "interstitial, on the plane", "such_places_per_nm2": 6.19, "r²SCAN": {"nearest_site_of_the_clean_cell_A": 2.13, "guest_to_neighbours_A": {"Rh": [2.22, 2.22, 2.31, 2.39, 2.39, 2.41, 2.41]}, "guest_Voronoi_volume_A3": 11.1, "largest_move_of_the_host_A": 0.09, "guest_Bader_charge_e": 0.12, "segregation_energy_eV": -1.89}}, {"form": "in place of Rh, 1.1 Å from the plane", "such_places_per_nm2": 6.19, "r²SCAN": {"site_without_the_guest": {"neighbours": "10 Rh at a mean 2.64 Å", "Voronoi_volume_A3": 14.3}, "guest_to_neighbours_A": {"Rh": [2.24, 2.37, 2.38, 2.38, 2.45, 2.57, 2.58]}, "guest_Voronoi_volume_A3": 12.7, "largest_move_of_the_host_A": 0.36, "guest_Bader_charge_e": 0.05, "segregation_energy_eV": -1.77}}, {"form": "in place of Rh, 1.2 Å from the plane", "such_places_per_nm2": 6.19, "r²SCAN": {"site_without_the_guest": {"neighbours": "10 Rh at a mean 2.65 Å", "Voronoi_volume_A3": 14.4}, "guest_to_neighbours_A": {"Rh": [2.25, 2.37, 2.38, 2.38, 2.47, 2.57, 2.57]}, "guest_Voronoi_volume_A3": 12.8, "largest_move_of_the_host_A": 0.37, "guest_Bader_charge_e": 0.05, "segregation_energy_eV": -1.76}}, {"form": "interstitial, on the plane", "such_places_per_nm2": 6.19, "r²SCAN": {"nearest_site_of_the_clean_cell_A": 1.91, "guest_to_neighbours_A": {"Rh": [2.18, 2.18, 2.2, 2.2, 2.29, 2.31]}, "guest_Voronoi_volume_A3": 11.6, "largest_move_of_the_host_A": 0.31, "guest_Bader_charge_e": 0.33, "segregation_energy_eV": -1.65}}, {"form": "near a site of Rh, whose atom it has pushed into a hole, 2.3 Å from the plane", "such_places_per_nm2": 6.19, "r²SCAN": {"site_without_the_guest": {"neighbours": "11 Rh at a mean 2.71 Å", "Voronoi_volume_A3": 15.0}, "guest_off_that_site_A": 0.62, "guest_to_neighbours_A": {"Rh": [2.18, 2.23, 2.38, 2.38, 2.39, 2.54, 2.54]}, "guest_Voronoi_volume_A3": 12.3, "largest_move_of_the_host_but_for_the_pushed_atom_A": 0.26, "guest_Bader_charge_e": 0.16, "segregation_energy_eV": -0.91}}], "lowest_form": {"segregation_energy_eV": {"r²SCAN": -1.89, "PBEsol": -1.9, "RPBE": -1.84}, "agreement": "The methods agree on the sign. In r²SCAN, PBEsol and RPBE the boundary binds the guest. They span 0.06 eV, or 3% of the largest."}, "cohesion": {"method": "The cell is parted at the weakest cut that was found for the clean boundary (others may be as weak) by 13 Å of vacuum, with a dipole correction, and relaxed. The change in the work of separation is the guest's energy on the faces less that in its lowest form at the boundary (Rice and Wang's measure), so a positive one strengthens it and a negative one embrittles it. This is ideal brittle parting, with no plasticity, and it matters only as far as the guest gathers there. r²SCAN relaxed 3 of the potential's forms on the faces.", "lab_check": "This sort passed its lab check, of the sign of a guest's effect on cohesion in metals. Most of those measurements are loose, and the size of the change is unchecked.", "doubts": ["Some of these results are doubtful; see the notes after them."], "with_the_guest_in_its_lowest_form_on_or_just_under_either_face": {"form": "added, 0.5 Å beyond the outermost plane of a face", "r²SCAN": {"guest_to_neighbours_A": {"Rh": [2.3, 2.4, 2.4, 2.43, 2.57, 2.57]}, "largest_move_of_the_host_A": 0.11, "guest_Bader_charge_e": -0.1, "change_in_work_function_eV": 0.14, "segregation_energy_eV": -2.63}, "change_in_work_of_separation_eV_per_guest": {"r²SCAN": -0.74, "PBEsol": -0.72, "RPBE": -0.59}, "at_this_coverage": {"r²SCAN": {"J_m2": -0.15, "percent_of_the_clean_work": -3.5}}, "agreement": "The methods agree on the sign. In r²SCAN, PBEsol and RPBE it lowers the work of separation of the boundary. They span 0.15 eV, or 20% of the largest."}, "with_the_guest_left_where_that_cut_finds_it": "the same form", "notes_on_the_results": {"doubts": ["In r²SCAN, on the faces, the cell without the guest is magnetic, which may be an artefact."]}}, "structure": {"about": "The lowest form at the boundary, relaxed in r²SCAN, in Å, from the guest outwards. The boundary is normal to z.", "cell": [[9.502, -4.249, 0.0], [0.0, 8.498, 0.0], [0.0, 0.0, 26.248]], "atoms": "P 0.00 0.00 0.00; Rh 0.00 1.11 1.92; Rh 0.00 1.15 -1.90; Rh 0.00 -2.31 0.02; Rh 1.97 -0.61 -1.21; Rh -1.97 -0.61 -1.21; Rh 1.96 -0.66 1.24; Rh -1.96 -0.66 1.24; Rh -1.96 1.98 0.01; Rh 1.96 1.98 0.01; Rh 0.00 -1.44 -2.77; Rh 0.00 -1.48 2.80; Rh 0.00 3.63 1.20; Rh 0.00 3.67 -1.17; Rh 1.92 -3.15 -1.85; Rh -1.92 -3.15 -1.85; Rh 1.91 0.30 -3.65; Rh -1.91 0.30 -3.65; Rh 1.91 0.25 3.67; Rh -1.91 0.25 3.67; Rh -1.92 -3.18 1.87; Rh 1.92 -3.18 1.87; Rh -1.90 2.79 2.77; Rh 1.90 2.79 2.78; Rh 1.90 2.83 -2.75; Rh -1.90 2.83 -2.75; Rh -3.81 1.08 1.87; Rh 3.82 1.08 1.87; Rh 3.82 1.12 -1.85; Rh -3.82 1.12 -1.85; Rh -3.79 -2.30 0.01; Rh 3.80 -2.30 0.01; Rh 0.00 1.99 -4.47; Rh 0.00 1.94 4.49; Rh 3.82 -1.44 -2.77; Rh -3.82 -1.44 -2.77; Rh 3.82 -1.48 2.79; Rh -3.82 -1.48 2.79; Rh -1.90 -2.27 -4.43; Rh 1.90 -2.27 -4.43; Rh 0.00 -0.56 -5.30; Rh 0.00 -0.61 5.32; Rh -1.90 -2.31 4.45; Rh 1.90 -2.31 4.45; Rh 0.00 -3.95 -3.63; Rh -3.81 3.60 1.21; Rh -3.81 3.64 -1.18; Rh 0.00 -4.00 3.65; Rh -3.79 1.98 -4.44; Rh 3.79 1.98 -4.44; Rh -3.79 1.94 4.46; Rh 3.79 1.94 4.46; Rh 3.81 -4.85 -1.18; Rh 3.81 -4.90 1.21; Rh -3.80 -0.56 -5.30; Rh 3.80 -0.56 -5.30; Rh 1.90 1.14 -6.18; Rh -1.90 1.14 -6.18; Rh 3.80 -0.61 5.32; Rh -3.80 -0.61 5.32; Rh 3.80 -3.95 -3.63; Rh 1.90 1.09 6.20; Rh -1.90 1.09 6.20; Rh 3.80 -4.00 3.65; Rh -1.90 3.64 5.32; Rh -1.90 3.69 -5.30; Rh 0.00 -3.11 -6.18; Rh -3.80 4.50 3.65; Rh -3.80 4.54 -3.63; Rh 0.00 -3.16 6.20; Rh -1.90 -1.42 -6.96; Rh 1.90 -1.42 -6.96; Rh -1.90 -1.47 6.98; Rh 1.90 -1.47 6.98; Rh 1.90 -4.81 -5.30; Rh 1.90 -4.86 5.32; Rh 0.00 2.78 7.01; Rh 0.00 2.84 -6.99; Rh 0.00 0.27 -7.84; Rh 0.00 0.22 7.87; Rh 3.80 -3.11 -6.18; Rh 3.80 -3.16 6.20; Rh -3.80 2.78 6.99; Rh -3.80 2.83 -6.97; Rh 3.80 0.27 -7.84; Rh -3.80 0.27 -7.84; Rh 3.80 0.22 7.86; Rh -3.80 0.22 7.87; Rh 1.90 -3.97 -7.84; Rh 0.00 -2.27 -8.70; Rh -3.80 5.34 6.20; Rh 0.00 -2.32 8.73; Rh -3.80 5.39 -6.18; Rh 1.90 -4.02 7.87; Rh 1.90 1.98 -8.71; Rh -1.90 1.98 -8.71; Rh 1.90 1.92 8.73; Rh -1.90 1.92 8.73; Rh -1.90 4.47 7.87; Rh -1.90 4.53 -7.84; Rh 1.90 -0.59 -9.50; Rh -1.90 -0.59 -9.50; Rh -1.90 -0.64 9.52; Rh 1.90 -0.64 9.52; Rh 3.80 -5.67 -6.97; Rh 3.80 -2.27 -8.70; Rh -3.80 -2.27 -8.70; Rh 3.80 -5.72 6.99; Rh 3.80 -2.32 8.73; Rh -3.80 -2.32 8.73; Rh 0.00 3.61 9.53; Rh 0.00 3.67 -9.51; Rh 0.00 1.14 -10.39; Rh 0.00 1.09 10.41; Rh -3.80 3.61 9.52; Rh -3.80 3.66 -9.50; Rh -1.90 -3.11 -10.39; Rh 1.90 -3.11 -10.39; Rh -1.90 -3.16 10.41; Rh 1.90 -3.16 10.41; Rh 3.80 1.14 -10.39; Rh -3.80 1.14 -10.39; Rh 3.80 1.09 10.41; Rh -3.80 1.09 10.41; Rh 3.80 -4.83 -9.50; Rh 3.80 -4.89 9.52; Rh 0.00 -1.41 -11.28; Rh 0.00 -1.46 11.31; Rh 1.90 2.84 -11.28; Rh -1.90 2.84 -11.28; Rh 1.90 2.79 11.31; Rh -1.90 2.79 11.31; Rh 3.80 -1.41 -11.28; Rh -3.80 -1.41 -11.28; Rh 3.80 -1.46 11.31; Rh -3.80 -1.46 11.31; Rh 1.90 0.32 -11.93; Rh -1.90 0.32 -11.93; Rh 1.90 0.25 11.95; Rh -1.90 0.25 11.95; Rh 0.00 -3.93 -11.93; Rh 0.00 -3.99 11.95; Rh 3.80 -3.93 -11.93; Rh 3.80 -4.00 11.95; Rh 0.00 1.98 -13.11; Rh -3.80 4.57 -11.93; Rh -3.80 4.50 11.95; Rh 1.90 -2.27 -13.11; Rh -1.90 -2.27 -13.11; Rh 3.80 1.98 -13.11; Rh -3.80 1.98 -13.11"}, "run_times": ["relaxations with the learned potential PET-MAD, which propose the guest's sites, 3 runs (108 to 150 atoms): 115 to 345 s each on 16 vCPUs (AMD EPYC).", "r²SCAN relaxation, 3 runs (108 to 109 atoms): 100 to 263 s each on 8 vCPUs (AMD EPYC).", "r²SCAN single point, with a search for lower electronic states, in the DFT code, 4 runs (108 to 151 atoms): 33 to 347 s each on one H200.", "r²SCAN single point, with a search for lower electronic states, in the DFT code, 2 runs (109 to 150 atoms): 35 to 241 s each on one H100.", "PBEsol stresses of the perfect crystal, for its lattice, in the DFT code (1 atoms): 6 s on 16 vCPUs (AMD EPYC).", "PBEsol single point, with a search for lower electronic states, in the DFT code, 2 runs (108 atoms): 144 to 214 s each on 8 vCPUs (AMD EPYC).", "RPBE stresses of the perfect crystal, for its lattice, in the DFT code (1 atoms): 5 s on 16 vCPUs (AMD EPYC).", "RPBE single point, with a search for lower electronic states, in the DFT code, 2 runs (108 atoms): 247 to 356 s each on 8 vCPUs (AMD EPYC).", "r²SCAN relaxation, 7 runs (150 to 151 atoms): 11 to 94 s each on one H200.", "r²SCAN relaxation, 6 runs (150 to 151 atoms): 154 to 453 s each on 16 vCPUs (AMD EPYC).", "r²SCAN single point, with a search for lower electronic states, in the DFT code, 5 runs (150 to 151 atoms): 1,302 to 1,531 s each on 16 vCPUs (AMD EPYC).", "PBEsol single point, with a search for lower electronic states, in the DFT code, 3 runs (150 to 151 atoms): 28 to 41 s each on one H200.", "PBEsol single point, with a search for lower electronic states, in the DFT code (150 atoms): 1,067 s on 16 vCPUs (Intel Xeon).", "RPBE single point, with a search for lower electronic states, in the DFT code, 3 runs (150 to 151 atoms): 32 to 42 s each on one H200.", "RPBE single point, with a search for lower electronic states, in the DFT code (150 atoms): 758 s on 16 vCPUs (AMD EPYC)."]}